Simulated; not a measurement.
{"material": "I4₁/amd TiO₂(112) on F-43m SiGe(110)", "family": "junctions of semiconductors and insulators", "design": {"substrate": "SiGe", "film": "TiO2 I4_1/amd", "fit": 1}, "method": "One abrupt interface between two stoichiometric slabs in vacuum, at 0 K, with the film strained to the substrate. Indices are on the axes of each space group's standard setting. Each crystal was relaxed beforehand in r²SCAN+rVV10 in VASP. The learned potential PET-MAD ranked its faces and endings, and with D3 chose the arrangement, and but for magnetic metals and some other magnets set the film's thinning and inner displacements and each slab's far face, which DFT holds as they are. r²SCAN+rVV10 in our DFT code (PAW, 480 eV, dipole correction) relaxed up to 6 Å on each side of the interface, and the same atoms of each slab alone, for up to three pairs of endings. The values are those of the pair with the highest work of separation less the cost of its two cuts, which is the potential's less what the bare slabs gain in DFT. Band edges are those of the unstrained bulk crystals in HSE06, plus any spin–orbit shift from r²SCAN in VASP, lined up by the atoms' potentials in each slab's middle, and followed to the interface along any field there.", "check_against_measurements": {"summary": "The valence offsets were compared with published measurements on 103 pairs, whatever face was measured, and the conduction offsets on 40, many of them derived from measured gaps. They were 0.91 and 0.93 eV off (root mean square). Half of the valence offsets were within 0.38 eV, but 19 missed by over 1 eV, and the worst by 3.9 eV. Sorted afterwards, those with a face that is said to be made neutral by a partly filled plane, or with a warning of a field, did no better than predicting no change, and those with a gap of over 6 eV were about 1.2 eV off. The work and the dipole are unchecked. About a fifth of the library was added after this comparison: most of its magnets, ordered alloys and semimetals, every crystal of over 24 atoms, and those with Pr, Nd or a noble gas.", "properties": {"valence offset": {"bar": "missed, with a mean error in a change of 0.92 eV, against a bar of 0.35 and 1.76 for predicting no change", "least_change_taken_as_resolved": "0.95 eV"}, "conduction offset": {"bar": "missed, with a mean error in a change of 0.70 eV, against a bar of 0.35 and 1.42 for predicting no change", "least_change_taken_as_resolved": "0.95 eV"}}}, "known_limit": "Our DFT code often warns that a k-mesh, which is shifted off Γ, lacks the crystal's symmetry. For 107 bulk crystals with that warning, the HSE06 gaps were within 0.1 eV of VASP's. Its effect on the slabs is untested.", "warnings": ["Nothing tests how far the two crystals would react in time, or whether this interface could be grown. Other faces, endings or oxygen contents can give very different values."], "caution": "Some of these results are doubtful; see the notes after them.", "substrate": {"formula": "SiGe", "space_group": "F-43m", "lattice_lengths_A": [5.53, 5.53, 5.53], "face": "(110)", "cells_in_the_ending": 1, "outer_planes_before_relaxing": "SiGe, SiGe at 2.0 Å", "on_the_relaxed_bare_face": "each element's outermost atom lies at a depth of 0.0 Å for Ge and 0.8 Å for Si", "hse06_gap_eV": 1.01, "r2scan_rvv10_gap_without_spin_orbit_coupling_eV": 0.72, "spin_orbit_coupling_included": true, "bare_ionisation_energy_eV": 5.17, "bare_electron_affinity_eV": 4.16}, "film": {"formula": "TiO2", "space_group": "I4_1/amd", "lattice_lengths_A": [3.785, 3.785, 9.516], "face": "(112)", "cells_in_the_ending": 1, "outer_planes_before_relaxing": "O₂, Ti₂ at 1.0 Å, O₂ at 1.9 Å, O₂ at 2.3 Å", "on_the_relaxed_bare_face": "each element's outermost atom lies at a depth of 0.0 Å for O and 1.0 Å for Ti", "note": "The lattice lengths are the unstrained crystal's, and the bare levels the strained film's.", "hse06_gap_eV": 3.59, "r2scan_rvv10_gap_without_spin_orbit_coupling_eV": 2.48, "spin_orbit_coupling_included": false, "bare_ionisation_energy_eV": 8.74, "bare_electron_affinity_eV": 5.15}, "fit": "3 cells of TiO₂(112) on 4 of SiGe(110), with [11-1] along [001], in 86.5 Å² and 248 atoms; the film is strained by +1.3% and −2.6% in the plane and +1.1% along its normal", "values": {"valence_offset_eV": -3.29, "conduction_offset_eV": -0.71, "work_of_separation_J_per_m2": 1.21, "shortest_distance_across_A": 1.65, "interface_dipole_eV": 0.28, "alignment": "staggered (type II), with the lower conduction edge in TiO₂ and the higher valence edge in SiGe"}, "standard_errors": {"valence_offset_eV": 0.2, "conduction_offset_eV": 0.2, "interface_dipole_eV": 0.2}, "definitions": {"valence_offset_eV": "The film's valence edge less the substrate's.", "conduction_offset_eV": "The film's conduction edge less the substrate's.", "work_of_separation_J_per_m2": "The energy to part the interface into two relaxed slabs, with the film still strained.", "shortest_distance_across_A": "The shortest distance between an atom of the substrate and one of the film.", "interface_dipole_eV": "How far joining raises the film's levels against the substrate's, from where a common vacuum level puts them.", "standard_errors": "Rough allowances for tied endings, a field in a slab, charge in r²SCAN's bands or a semimetal's gap on the k-mesh. They aren't statistical, and leave out the method's own error."}, "search": ["the learned potential PET-MAD, with D3's dispersion, relaxed 32 placings, and has a work of separation of 1.25 J/m² for this one", "SiGe ends, before relaxing and in one cell of its face, in SiGe, SiGe at 2.0 Å", "TiO₂ ends, before relaxing and in one cell of its face, in O₂, Ti₂ at 1.0 Å, O₂ at 1.9 Å, O₂ at 2.3 Å", "the far face of SiGe, away from the interface, is capped with hydrogen, which the count of atoms includes"], "other_endings": [], "bonding": "shortest distance across 1.65 Å (O–Si, the film's atom first); contacts within 1.17 times their covalent radii and 0.7 Å of both atoms' shortest: O–Si 3.5 per nm² at 1.65–1.69 Å, O–Ge 2.3 per nm² at 1.92 Å, Ti–Ge 2.3 per nm² at 2.66–2.92 Å, Ti–Si 1.2 per nm² at 3.01 Å", "structure": {"cell_A": [[0.0, 5.53, 0.0], [-15.643, 0.0, 0.0], [0.0, 0.0, 56.0]], "symbols": "Ge Si Ge Si Ge Si Ge Si Ge Si Ge Si Ge Si Ge Si Ge Si Ge Si Ge Si Ge Si H H Ge Si Ge Si Ge Si Ge Si Ge Si Ge Si Ge Si Ge Si Ge Si Ge Si Ge Si Ge Si H H Ge Si Ge Si Ge Si Ge Si Ge Si Ge Si Ge Si Ge Si Ge Si Ge Si Ge Si Ge Si H H Ge Si Ge Si Ge Si Ge Si Ge Si Ge Si Ge Si Ge Si Ge Si Ge Si Ge Si Ge Si H H O O Ti Ti O O O O Ti Ti O O O O Ti Ti O O O O Ti Ti O O O O Ti Ti O O O O Ti Ti O O O O Ti Ti O O O O Ti Ti O O O O Ti Ti O O O O Ti Ti O O O O Ti Ti O O O O Ti Ti O O O O Ti Ti O O O O Ti Ti O O O O Ti Ti O O O O Ti Ti O O O O Ti Ti O O O O Ti Ti O O O O Ti Ti O O O O Ti Ti O O O O Ti Ti O O O O Ti Ti O O O O Ti Ti O O O O Ti Ti O O", "substrate_atoms": 104, "positions_from_the_learned_potential_A": [[-9.77, 2.75, 7.93], [-7.81, 1.4, 7.92], [-11.72, 0.0, 9.85], [-9.77, 4.15, 9.85], [-9.77, 2.77, 11.81], [-11.73, 1.38, 11.81], [-11.73, 0.0, 13.76], [-9.78, 4.15, 13.76], [-9.78, 2.77, 15.72], [-11.73, 1.38, 15.72], [-11.73, 5.53, 17.67], [-9.78, 4.15, 17.67], [-9.78, 2.77, 19.63], [-11.73, 1.38, 19.63], [-11.73, 0.0, 21.58], [-9.78, 4.15, 21.58], [-9.78, 2.77, 23.54], [-11.73, 1.38, 23.54], [-11.74, 0.04, 25.53], [-9.81, 4.18, 25.49], [-9.81, 2.85, 27.47], [-11.7, 1.37, 27.56], [-11.59, 5.47, 29.51], [-9.69, 3.92, 29.63], [-9.77, 3.64, 6.68], [-7.81, 0.52, 6.71], [-5.86, 2.75, 7.93], [-3.9, 1.4, 7.92], [-7.81, 0.0, 9.85], [-5.86, 4.15, 9.85], [-5.86, 2.77, 11.81], [-7.82, 1.38, 11.81], [-7.82, 0.0, 13.76], [-5.87, 4.15, 13.76], [-5.87, 2.77, 15.72], [-7.82, 1.38, 15.72], [-7.82, 5.53, 17.67], [-5.87, 4.15, 17.67], [-5.87, 2.77, 19.63], [-7.82, 1.38, 19.63], [-7.82, 0.0, 21.58], [-5.87, 4.15, 21.58], [-5.87, 2.77, 23.54], [-7.82, 1.38, 23.54], [-7.83, 5.53, 25.47], [-5.87, 4.15, 25.51], [-5.87, 2.79, 27.5], [-7.88, 1.51, 27.32], [-8.0, 0.02, 29.12], [-5.99, 4.27, 29.42], [-5.86, 3.64, 6.68], [-3.9, 0.52, 6.71], [-1.95, 2.75, 7.93], [-15.64, 1.4, 7.92], [-3.9, 0.0, 9.85], [-1.95, 4.15, 9.85], [-1.95, 2.77, 11.81], [-3.91, 1.38, 11.81], [-3.91, 0.0, 13.76], [-1.96, 4.15, 13.76], [-1.96, 2.77, 15.72], [-3.91, 1.38, 15.72], [-3.91, 5.53, 17.67], [-1.96, 4.15, 17.67], [-1.96, 2.77, 19.63], [-3.91, 1.38, 19.63], [-3.91, 0.0, 21.58], [-1.96, 4.15, 21.58], [-1.96, 2.77, 23.54], [-3.91, 1.38, 23.54], [-3.92, 5.52, 25.5], [-1.95, 4.15, 25.48], [-1.94, 2.66, 27.35], [-3.95, 1.4, 27.45], [-3.82, 5.48, 29.32], [-1.82, 4.15, 29.16], [-1.95, 3.64, 6.68], [-15.63, 0.52, 6.71], [-13.68, 2.75, 7.93], [-11.72, 1.4, 7.92], [-15.64, 0.0, 9.85], [-13.68, 4.15, 9.85], [-13.68, 2.77, 11.81], [-15.64, 1.38, 11.81], [0.0, 0.0, 13.76], [-13.69, 4.15, 13.76], [-13.69, 2.77, 15.72], [0.0, 1.38, 15.72], [0.0, 5.53, 17.67], [-13.69, 4.15, 17.67], [-13.69, 2.77, 19.63], [0.0, 1.38, 19.63], [0.0, 0.0, 21.58], [-13.69, 4.15, 21.58], [-13.69, 2.77, 23.54], [0.0, 1.38, 23.54], [-15.62, 5.51, 25.5], [-13.66, 4.13, 25.49], [-13.69, 2.73, 27.41], [-15.63, 1.32, 27.49], [-0.01, 0.12, 29.57], [-13.67, 4.27, 29.22], [-13.68, 3.64, 6.68], [-11.72, 0.52, 6.71], [-4.2, 3.07, 49.32], [-5.41, 0.31, 49.31], [-4.37, 1.55, 48.34], [-5.24, 4.32, 48.34], [-5.55, 2.42, 47.35], [-4.06, 5.19, 47.36], [-1.51, 4.54, 47.03], [-2.88, 1.78, 47.03], [-1.63, 2.86, 46.02], [-2.77, 0.09, 46.02], [-2.87, 3.88, 45.05], [-1.53, 1.11, 45.05], [-4.13, 0.41, 44.65], [-5.48, 3.18, 44.65], [-4.16, 4.22, 43.69], [-5.46, 1.46, 43.69], [-5.46, 5.25, 42.71], [-4.16, 2.48, 42.71], [-1.55, 1.76, 42.3], [-2.85, 4.53, 42.3], [-1.55, 0.02, 41.33], [-2.85, 2.79, 41.33], [-2.85, 1.05, 40.35], [-1.55, 3.81, 40.35], [-4.15, 3.09, 39.95], [-5.46, 0.32, 39.95], [-4.16, 1.35, 38.97], [-5.46, 4.12, 38.97], [-5.46, 2.38, 38.0], [-4.16, 5.14, 38.0], [-1.55, 4.42, 37.59], [-2.85, 1.65, 37.59], [-1.55, 2.68, 36.61], [-2.85, 5.44, 36.62], [-2.87, 3.71, 35.63], [-1.55, 0.93, 35.62], [-4.12, 0.27, 35.19], [-5.44, 3.04, 35.21], [-4.14, 4.06, 34.25], [-5.45, 1.3, 34.29], [-5.3, 5.18, 33.15], [-4.36, 2.4, 33.09], [-1.72, 1.41, 32.92], [-2.72, 4.18, 32.95], [-1.6, 5.24, 31.92], [-2.89, 2.37, 31.98], [-3.14, 0.78, 30.91], [-1.96, 3.52, 30.73], [-9.42, 3.07, 49.32], [-10.63, 0.31, 49.31], [-9.59, 1.55, 48.34], [-10.46, 4.32, 48.34], [-10.76, 2.42, 47.35], [-9.27, 5.19, 47.36], [-6.73, 4.54, 47.03], [-8.1, 1.78, 47.03], [-6.85, 2.86, 46.02], [-7.98, 0.09, 46.02], [-8.08, 3.88, 45.05], [-6.75, 1.11, 45.05], [-9.35, 0.41, 44.65], [-10.7, 3.18, 44.65], [-9.37, 4.22, 43.69], [-10.67, 1.46, 43.69], [-10.67, 5.25, 42.71], [-9.37, 2.48, 42.71], [-6.76, 1.76, 42.3], [-8.07, 4.53, 42.3], [-6.76, 0.02, 41.33], [-8.07, 2.79, 41.33], [-8.07, 1.05, 40.35], [-6.76, 3.81, 40.35], [-9.37, 3.09, 39.95], [-10.68, 0.32, 39.95], [-9.37, 1.35, 38.97], [-10.67, 4.12, 38.97], [-10.67, 2.38, 38.0], [-9.37, 5.14, 38.0], [-6.76, 4.42, 37.59], [-8.07, 1.65, 37.59], [-6.76, 2.68, 36.61], [-8.07, 5.44, 36.62], [-8.08, 3.72, 35.61], [-6.72, 0.95, 35.65], [-9.32, 0.27, 35.18], [-10.69, 3.02, 35.19], [-9.43, 4.01, 34.26], [-10.62, 1.24, 34.23], [-10.61, 5.1, 33.22], [-9.41, 2.37, 33.12], [-6.88, 1.58, 32.99], [-8.03, 4.35, 32.88], [-6.82, 5.39, 32.12], [-8.02, 2.6, 31.84], [-7.74, 0.97, 30.75], [-6.49, 3.74, 30.94], [-14.63, 3.07, 49.32], [-0.2, 0.31, 49.31], [-14.8, 1.55, 48.34], [-0.03, 4.32, 48.34], [-0.34, 2.42, 47.35], [-14.49, 5.19, 47.36], [-11.94, 4.54, 47.03], [-13.31, 1.78, 47.03], [-12.06, 2.86, 46.02], [-13.2, 0.09, 46.02], [-13.3, 3.88, 45.05], [-11.96, 1.11, 45.05], [-14.56, 0.41, 44.65], [-0.27, 3.18, 44.65], [-14.58, 4.22, 43.69], [-0.24, 1.46, 43.69], [-0.25, 5.25, 42.71], [-14.58, 2.48, 42.71], [-11.98, 1.76, 42.3], [-13.28, 4.53, 42.3], [-11.98, 0.02, 41.33], [-13.28, 2.79, 41.33], [-13.28, 1.05, 40.35], [-11.98, 3.81, 40.35], [-14.58, 3.09, 39.95], [-0.25, 0.32, 39.95], [-14.58, 1.35, 38.97], [-0.24, 4.12, 38.97], [-0.25, 2.38, 38.0], [-14.58, 5.14, 38.0], [-11.98, 4.42, 37.59], [-13.28, 1.65, 37.59], [-11.98, 2.68, 36.61], [-13.28, 5.44, 36.62], [-13.35, 3.7, 35.69], [-11.96, 0.95, 35.59], [-14.56, 0.26, 35.16], [-0.24, 2.98, 35.25], [-14.58, 4.01, 34.26], [-0.27, 1.21, 34.3], [-0.17, 5.08, 33.15], [-14.96, 2.42, 33.15], [-11.91, 1.6, 32.8], [-13.09, 4.04, 33.07], [-12.21, 5.39, 32.08], [-13.48, 2.34, 32.04], [-13.76, 0.61, 31.55], [-13.58, 3.25, 30.52]], "relaxed_positions_A": [[-9.77, 2.75, 7.93], [-7.81, 1.4, 7.92], [-11.72, 0.0, 9.85], [-9.77, 4.15, 9.85], [-9.77, 2.77, 11.81], [-11.73, 1.38, 11.81], [-11.73, 0.0, 13.76], [-9.78, 4.15, 13.76], [-9.78, 2.77, 15.72], [-11.73, 1.38, 15.72], [-11.73, 5.53, 17.67], [-9.78, 4.15, 17.67], [-9.78, 2.77, 19.63], [-11.73, 1.38, 19.63], [-11.73, 0.0, 21.58], [-9.78, 4.15, 21.58], [-9.78, 2.77, 23.54], [-11.73, 1.38, 23.54], [-11.73, 0.04, 25.53], [-9.8, 4.18, 25.49], [-9.81, 2.85, 27.47], [-11.68, 1.36, 27.56], [-11.56, 5.45, 29.51], [-9.66, 3.89, 29.64], [-9.77, 3.64, 6.68], [-7.81, 0.52, 6.71], [-5.86, 2.75, 7.93], [-3.9, 1.4, 7.92], [-7.81, 0.0, 9.85], [-5.86, 4.15, 9.85], [-5.86, 2.77, 11.81], [-7.82, 1.38, 11.81], [-7.82, 0.0, 13.76], [-5.87, 4.15, 13.76], [-5.87, 2.77, 15.72], [-7.82, 1.38, 15.72], [-7.82, 5.53, 17.67], [-5.87, 4.15, 17.67], [-5.87, 2.77, 19.63], [-7.82, 1.38, 19.63], [-7.82, 0.0, 21.58], [-5.87, 4.15, 21.58], [-5.87, 2.77, 23.54], [-7.82, 1.38, 23.54], [-7.82, 5.53, 25.47], [-5.87, 4.15, 25.51], [-5.86, 2.8, 27.5], [-7.87, 1.51, 27.32], [-8.0, 0.01, 29.11], [-5.99, 4.3, 29.42], [-5.86, 3.64, 6.68], [-3.9, 0.52, 6.71], [-1.95, 2.75, 7.93], [-15.64, 1.4, 7.92], [-3.9, 0.0, 9.85], [-1.95, 4.15, 9.85], [-1.95, 2.77, 11.81], [-3.91, 1.38, 11.81], [-3.91, 0.0, 13.76], [-1.96, 4.15, 13.76], [-1.96, 2.77, 15.72], [-3.91, 1.38, 15.72], [-3.91, 5.53, 17.67], [-1.96, 4.15, 17.67], [-1.96, 2.77, 19.63], [-3.91, 1.38, 19.63], [-3.91, 0.0, 21.58], [-1.96, 4.15, 21.58], [-1.96, 2.77, 23.54], [-3.91, 1.38, 23.54], [-3.92, 5.51, 25.48], [-1.94, 4.14, 25.49], [-1.95, 2.66, 27.36], [-3.95, 1.38, 27.43], [-3.8, 5.45, 29.32], [-1.81, 4.14, 29.16], [-1.95, 3.64, 6.68], [-15.63, 0.52, 6.71], [-13.68, 2.75, 7.93], [-11.72, 1.4, 7.92], [-15.64, 0.0, 9.85], [-13.68, 4.15, 9.85], [-13.68, 2.77, 11.81], [-15.64, 1.38, 11.81], [0.0, 0.0, 13.76], [-13.69, 4.15, 13.76], [-13.69, 2.77, 15.72], [0.0, 1.38, 15.72], [0.0, 5.53, 17.67], [-13.69, 4.15, 17.67], [-13.69, 2.77, 19.63], [0.0, 1.38, 19.63], [0.0, 0.0, 21.58], [-13.69, 4.15, 21.58], [-13.69, 2.77, 23.54], [0.0, 1.38, 23.54], [-15.62, 5.51, 25.51], [-13.66, 4.13, 25.48], [-13.67, 2.73, 27.41], [-15.62, 1.33, 27.49], [-0.0, 0.08, 29.53], [-13.64, 4.27, 29.21], [-13.68, 3.64, 6.68], [-11.72, 0.52, 6.71], [-4.21, 3.07, 49.33], [-5.42, 0.31, 49.33], [-4.38, 1.55, 48.35], [-5.25, 4.32, 48.35], [-5.56, 2.42, 47.37], [-4.07, 5.19, 47.37], [-1.52, 4.54, 47.04], [-2.89, 1.78, 47.04], [-1.64, 2.86, 46.03], [-2.78, 0.09, 46.03], [-2.88, 3.88, 45.07], [-1.54, 1.11, 45.07], [-4.14, 0.41, 44.67], [-5.49, 3.18, 44.66], [-4.16, 4.22, 43.7], [-5.47, 1.46, 43.7], [-5.47, 5.25, 42.72], [-4.16, 2.48, 42.72], [-1.56, 1.76, 42.32], [-2.86, 4.53, 42.32], [-1.56, 0.02, 41.34], [-2.86, 2.79, 41.34], [-2.86, 1.05, 40.37], [-1.56, 3.81, 40.37], [-4.16, 3.09, 39.96], [-5.47, 0.32, 39.96], [-4.16, 1.35, 38.98], [-5.47, 4.12, 38.98], [-5.47, 2.38, 38.01], [-4.16, 5.14, 38.01], [-1.56, 4.42, 37.6], [-2.86, 1.65, 37.6], [-1.56, 2.68, 36.63], [-2.86, 5.44, 36.63], [-2.85, 3.71, 35.62], [-1.56, 0.93, 35.63], [-4.12, 0.25, 35.19], [-5.46, 3.01, 35.22], [-4.15, 4.04, 34.27], [-5.48, 1.27, 34.3], [-5.36, 5.14, 33.18], [-4.29, 2.34, 33.15], [-1.69, 1.43, 32.87], [-2.8, 4.22, 32.87], [-1.57, 5.26, 31.96], [-2.9, 2.4, 31.95], [-3.2, 0.9, 30.86], [-1.85, 3.54, 30.74], [-9.43, 3.07, 49.33], [-10.64, 0.31, 49.33], [-9.6, 1.55, 48.35], [-10.46, 4.32, 48.35], [-10.77, 2.42, 47.37], [-9.28, 5.19, 47.37], [-6.73, 4.54, 47.04], [-8.11, 1.78, 47.04], [-6.85, 2.86, 46.03], [-7.99, 0.09, 46.03], [-8.09, 3.88, 45.07], [-6.75, 1.11, 45.07], [-9.35, 0.41, 44.67], [-10.7, 3.18, 44.66], [-9.38, 4.22, 43.7], [-10.68, 1.46, 43.7], [-10.68, 5.25, 42.72], [-9.38, 2.48, 42.72], [-6.77, 1.76, 42.32], [-8.08, 4.53, 42.32], [-6.77, 0.02, 41.34], [-8.07, 2.79, 41.34], [-8.08, 1.05, 40.37], [-6.77, 3.81, 40.37], [-9.38, 3.09, 39.96], [-10.68, 0.32, 39.96], [-9.38, 1.35, 38.98], [-10.68, 4.12, 38.98], [-10.68, 2.38, 38.01], [-9.38, 5.14, 38.01], [-6.77, 4.42, 37.6], [-8.08, 1.65, 37.6], [-6.77, 2.68, 36.63], [-8.07, 5.44, 36.63], [-8.08, 3.71, 35.61], [-6.75, 0.94, 35.65], [-9.34, 0.26, 35.2], [-10.69, 3.01, 35.19], [-9.42, 4.03, 34.27], [-10.64, 1.25, 34.26], [-10.62, 5.11, 33.22], [-9.41, 2.33, 33.12], [-6.83, 1.6, 32.92], [-8.05, 4.34, 32.85], [-6.83, 5.39, 32.09], [-8.08, 2.57, 31.84], [-7.82, 0.98, 30.76], [-6.44, 3.75, 30.94], [-14.64, 3.07, 49.33], [-0.21, 0.31, 49.33], [-14.81, 1.55, 48.35], [-0.04, 4.32, 48.35], [-0.34, 2.42, 47.37], [-14.49, 5.19, 47.37], [-11.95, 4.54, 47.04], [-13.32, 1.78, 47.04], [-12.07, 2.86, 46.03], [-13.21, 0.09, 46.03], [-13.3, 3.88, 45.07], [-11.97, 1.11, 45.07], [-14.57, 0.41, 44.67], [-0.28, 3.18, 44.66], [-14.59, 4.22, 43.7], [-0.25, 1.46, 43.7], [-0.25, 5.25, 42.72], [-14.59, 2.48, 42.72], [-11.98, 1.76, 42.32], [-13.29, 4.53, 42.32], [-11.99, 0.02, 41.34], [-13.29, 2.79, 41.34], [-13.29, 1.05, 40.37], [-11.98, 3.81, 40.37], [-14.59, 3.09, 39.96], [-0.26, 0.32, 39.96], [-14.59, 1.35, 38.98], [-0.25, 4.12, 38.98], [-0.25, 2.38, 38.01], [-14.59, 5.14, 38.01], [-11.98, 4.42, 37.6], [-13.29, 1.65, 37.6], [-11.99, 2.68, 36.63], [-13.29, 5.44, 36.63], [-13.34, 3.7, 35.69], [-11.98, 0.95, 35.6], [-14.58, 0.25, 35.17], [-0.24, 2.97, 35.26], [-14.58, 4.01, 34.29], [-0.29, 1.22, 34.31], [-0.2, 5.06, 33.17], [-14.93, 2.41, 33.17], [-11.94, 1.61, 32.81], [-13.11, 4.07, 33.06], [-12.22, 5.41, 32.08], [-13.49, 2.36, 32.05], [-13.76, 0.64, 31.51], [-13.52, 3.27, 30.52]], "largest_force_eV_per_A": 0.064}, "notes_on_the_results": {"warnings": ["Alone, the slab of SiGe has states deep in its gap, as a face that isn't fully reconstructed does. Its bare levels, the dipole and the work may therefore be far from a real surface's, and so may the line-up where the crystals hardly bond.", "The slab of TiO₂ carries a field, by which its levels are put 0.30 eV lower at the interface than in its middle. The values are less sure for that.", "In r²SCAN's narrower gaps the two crystals' bands overlap, so charge that passes between them may make the offsets too small.", "The joined cell has rearranged, moving an atom of O in TiO₂ by 1.6 Å, and another search could end elsewhere.", "The crystals have begun to react or mix, and the values include that. These atoms have lost at least half of their shortest bonds to their own crystal, and are bonded to the other: 1 O of TiO₂ (from Ti to Si)."]}, "run_times": ["structure search with the learned potential PET-MAD and D3 (248 atoms): 683 s on 16 vCPUs (AMD EPYC).", "r²SCAN+rVV10 potentials and edges of a bulk crystal in our DFT code, 2 runs (2 to 6 atoms): 3 to 7 s each on 16 vCPUs (AMD EPYC, Intel Xeon).", "HSE06 band edges of a bulk crystal in our DFT code, 2 runs (2 to 6 atoms): 4 to 8 s each on 16 vCPUs (AMD EPYC).", "r²SCAN+rVV10 relaxation of a slab in our DFT code, 3 runs (104 to 248 atoms): 209 to 1,585 s each on 16 vCPUs (AMD EPYC, Intel Xeon).", "r²SCAN+rVV10 single point of a slab in our DFT code, 3 runs (104 to 248 atoms): 50 to 365 s each on 16 vCPUs (AMD EPYC)."]}